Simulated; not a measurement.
{"formula": "Cu2HgSnS4", "space_group": "Pmn2_1", "property": "orbital make-up of the electronic states", "method": {"name": "r²SCAN, with Löwdin's projections of the states", "program": "our DFT code", "known_error": "In our tests on 61 crystals, our DFT code and VASP agreed within 0.05 eV on a centre and 1 point on a share nine times in ten, but another choice of orbitals often changes a share by 10 to 60% of itself, and typically moves a centre by 0.1 eV, or by 0.3 for an early metal's d and 0.7 for a metal's p."}, "notes": ["Our DFT code projects the states on free atoms' orbitals, made orthogonal by Löwdin's method, and our own script averages over energy, so counts and shares are approximate.", "A shell's centre is the mean energy of the middle 80% of its filled states, over all its element's atoms, and its marks are the means around their 10% and 90% points. Its count includes its share of the bonds, so a formally empty shell has one too.", "Energies are from the Fermi level, and states are counted down to −12 eV, or −17 for Hg 5d, Sn 5s, Sn 5p and S 3p. A shell may have gaps between its marks, so its centre is a mean and needn't be a level. Weight in a distant band can pull a mark far out, and the centre too.", "Densities of states are of both spins, and are converged to about 5%, except beside narrow peaks and in dips. Those at the Fermi level are averaged over about 0.1 eV, so beside a steep edge they take in its tail.", "The rest of the states lies in shells that aren't named, such as most elements' outer s, or in no orbital, as between the atoms. Most metals' empty p shells aren't projected on, so their neighbours' counts and shares take in part of that weight.", "These states are calculated without spin–orbit coupling, which would split Hg 5d and Sn 5p.", "The remaining notes are on the crystal's structure and ground state.", "r²SCAN puts Cu's and Ag's filled d levels too high, so such a compound's gap is typically 0.6 to 1.1 eV too narrow, and can close."], "structure": {"cell": {"a": 7.854, "b": 6.737, "c": 6.45}, "sites": [["Cu", "4b", 0.2501, 0.1647, 0], ["Hg", "2a", 0, 0.3379, 0.5069], ["Sn", "2a", 0, 0.6733, 1.0004], ["S", "2a", 0, 0.3216, 0.904], ["S", "2a", 0, 0.701, 0.3787], ["S", "4b", 0.2576, 0.1479, 0.3563]], "relaxed_in": "r²SCAN", "starting_structure": "a guess, made by putting other elements into a known structure and scaling its cell"}, "values": {"filled_shells": {"Cu 3d": {"electrons_per_atom": 9.7, "centre_eV": -1.89, "lower_mark_eV": -3.9, "upper_mark_eV": -0.8}, "Hg 5d": {"electrons_per_atom": 10.0, "centre_eV": -7.37, "lower_mark_eV": -7.8, "upper_mark_eV": -5.6}, "Sn 5s": {"electrons_per_atom": 1.2, "centre_eV": -9.15, "lower_mark_eV": -14.7, "upper_mark_eV": -4.3}, "Sn 5p": {"electrons_per_atom": 2.0, "centre_eV": null, "lower_mark_eV": null, "upper_mark_eV": -2.0}, "S 3p": {"electrons_per_atom": 4.8, "centre_eV": -4.05, "lower_mark_eV": -6.8, "upper_mark_eV": -1.1}}, "states_at_the_fermi_level_per_eV_per_atom": 0.003, "mean_states_per_eV_per_atom_in_ranges_from_the_fermi_level": {"−1.5 to 0 eV": 0.86, "−0.3 to 0 eV": 0.18, "0 to 0.3 eV": 0.001, "0 to 1.5 eV": 0.15}, "shares_at_the_fermi_level_percent": {"S 3p": 47, "Cu 3d": 47, "Hg 5d": 1, "the rest": 4}, "states_at_the_fermi_level_per_eV_per_atom_of_its_element": {"Cu 3d": 0.006, "Hg 5d": 0.0, "Sn 5s": 0.0, "Sn 5p": 0.0, "S 3p": 0.003}}, "ground_state": {"method": "r²SCAN", "program": "our DFT code", "energy_above_hull_meV_per_atom": 10, "magnetic_order": "none"}, "notes_on_the_results": {"notes": ["Part of Sn 5p lies far down, among the s bands, which pull its lower mark down to −14.0 eV, and can pull its centre too, which comes out at −6.72 eV, so neither is given as a value.", "Within 1.5 eV of the Fermi level the density of states, per eV and atom and averaged over about 0.1 eV, is highest (1.48) at −1.40 eV. It stays above half of that from −2.18 to −0.53 eV, which reaches beyond those 1.5 eV. Unaveraged, it is under 0.002, as in a gap or a very light band, from about −0.03 to +0.28 eV."]}, "run_times": {"this_property": ["Our DFT code, r²SCAN single point with density of states (16 atoms, 180 k-points, 900-point k-mesh for the density of states): 1.7 min on 16 vCPUs (AMD EPYC)."]}}